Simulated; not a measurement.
{"formula": "Ba4AgGaS6", "space_group": "P2_1/c", "property": "effective masses", "method": {"name": "r²SCAN+rVV10 without spin–orbit coupling or phonons, as the bare bands' conductivity masses, averaged over each edge's carriers at 300 K", "program": "The DFT code and BoltzTraP2 26.3.1", "known_error": "We have no test on bands as narrow as its holes', whose masses depend strongly on the functional, and whose real carriers often hop as small polarons, while in our tests the electrons' masses of 12 semiconductors were 8% off HSE06's."}, "notes": ["A carrier's mass is the harmonic mean over directions.", "The distance to the next band is the least at one k-point, among the states within 0.1 eV of the edge.", "The remaining notes are on the crystal's structure and ground state.", "r²SCAN+rVV10 puts Cu's and Ag's filled d levels too high, so such a compound's gap is typically 0.6 to 1.1 eV too narrow, and can close."], "structure": {"cell": {"a": 8.636, "b": 8.776, "c": 17.66, "beta": 104.19}, "sites": [["Ag", "4e", 0.0594, 0.1281, 0.3657], ["Ba", "4e", 0.098, 0.7486, 0.4593], ["Ba", "4e", 0.2192, 0.5804, 0.7125], ["Ba", "4e", 0.2573, 0.0798, 0.7871], ["Ba", "4e", 0.3946, 0.2389, 0.0428], ["Ga", "4e", 0.4446, 0.6271, 0.1349], ["S", "4e", 0.0154, 0.691, 0.2812], ["S", "4e", 0.0962, 0.1125, 0.9328], ["S", "4e", 0.2004, 0.5019, 0.1012], ["S", "4e", 0.3477, 0.0011, 0.3983], ["S", "4e", 0.4129, 0.6374, 0.5758], ["S", "4e", 0.4916, 0.1768, 0.2335]], "relaxed_in": "r²SCAN+rVV10", "starting_structure": "a guess, made by putting other elements into another crystal's structure, and relaxing or resizing it with learned potentials"}, "values": {"electron_mass_mₑ": 0.54, "electron_masses_by_direction_mₑ": {"along a": 0.32, "along b": 0.64, "normal to the ab plane": 1.1}, "electron_density_of_states_mass_mₑ": 0.59, "effective_density_of_conduction_states_at_300_K_per_cm3": 1.1e+19, "conduction_bottom_at": "Γ", "distance_to_the_next_conduction_band_eV": 0.02, "hole_mass_mₑ": 9.4, "hole_masses_by_direction_mₑ": {"along b": 6.9, "at 3° from c": 8.3, "at 3° from the normal to the bc plane": 19}, "hole_density_of_states_mass_mₑ": 8.8, "effective_density_of_valence_states_at_300_K_per_cm3": 6.5e+20, "valence_top_at": "Γ", "distance_to_the_next_valence_band_eV": 0.0}, "ground_state": {"method": "r²SCAN+rVV10", "program": "dft", "energy_above_hull_meV_per_atom": 0, "magnetic_order": "none"}, "run_times": {"this_property": ["r²SCAN+rVV10 single point with band energies, 6 runs (48 atoms, 12 k-points): from 23 s (bands at 12 k-points) to 3.9 min (bands at 320 k-points) on 16 vCPUs (AMD EPYC), summing to 12 min.", "BoltzTraP2, band interpolation and Boltzmann transport (48 atoms, 12 bands, 383 irreducible k-points): 7 s on 4 vCPUs (AMD EPYC).", "Together these used 3.2 vCPU-hours."]}}